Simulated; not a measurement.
{"formula": "ZrTa2Ga4", "space_group": "I4/mmm", "property": "plasma frequency and Fermi velocity", "method": {"name": "r²SCAN", "program": "The DFT code and BoltzTraP2 26.3.1", "known_error": "In our tests on 28 metals, its plasma frequencies missed the measured ones by 13% in the median and were mostly too high, most of all in the magnets Fe and FeSn, at 1.7 and 2.6 times the measured."}, "notes": ["BoltzTraP2 interpolated the bands from 2844 irreducible k-points. The sums over the Fermi surface are at 300 K, without spin–orbit coupling. The plasma frequency is Drude's, unscreened. All electrons are taken to have one mean free path λ, which isn't calculated. Correlations that make electrons heavier are left out."], "structure": {"cell": {"a": 6.571, "c": 5.488}, "sites": [["Zr", "2a", 0, 0, 0], ["Ta", "4d", 0, 0.5, 0.25], ["Ga", "8h", 0.3041, 0.3041, 0]], "relaxed_in": "r²SCAN", "starting_structure": "a guess, made by putting other elements into another crystal's structure, and relaxing or resizing it with learned potentials"}, "values": {"plasma_frequency_eV": 2.53, "rms_fermi_velocity_1e5_m_per_s": 4.55, "resistivity_times_mean_free_path_1e-16_ohm_m2": 37.4, "lowest_plasma_frequency_eV": 2.4, "highest_plasma_frequency_eV": 2.59, "resistivity_times_mean_free_path_along_best_axis_1e-16_ohm_m2": 34.8, "resistivity_times_mean_free_path_along_worst_axis_1e-16_ohm_m2": 43.9}, "ground_state": {"method": "r²SCAN", "program": "dft", "energy_above_hull_meV_per_atom": 39, "magnetic_order": "none"}, "notes_on_the_results": {"notes": ["The plasma frequency is 2.59 eV in the ab plane and 2.40 along c, with a root mean square of 2.53. On their own k-mesh, these sums have 0.20 states per eV and atom at the Fermi level.", "The resistivity times λ is 34.8 × 10⁻¹⁶ Ω m² in the ab plane and 43.9 along c, with a harmonic mean of 37.4."]}, "run_times": {"this_property": ["r²SCAN single point with band energies, 2 runs (7 atoms, 360 k-points): 13 s (bands at 75 k-points) and 16 s (bands at 163 k-points) on 4 vCPUs (AMD EPYC).", "r²SCAN single point with band energies, 8 runs (7 atoms, 360 k-points): from 8 s (bands at 405 k-points) to 20 s (bands at 1,422 k-points) on 16 vCPUs (AMD EPYC), summing to 1.8 min.", "BoltzTraP2, band interpolation and Boltzmann transport, 5 runs (7 atoms): from 5 s (4 bands, 75 irreducible k-points) to 83 s (5 bands, 2,844 irreducible k-points) on 4 vCPUs (AMD EPYC), summing to 1.9 min.", "Together these used 38 vCPU-minutes."]}}